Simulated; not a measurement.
{"formula": "AgTaO2(SeO3)", "space_group": "Pbcm", "property": "infrared spectrum", "method": {"name": "r²SCAN, from the harmonic vibrations at Γ and the Born charges", "program": "dft", "known_error": "In our tests of r²SCAN on 200 measured infrared and Raman lines of 41 crystals, half of the frequencies were within 1.6% and nine in ten within 7%, soft ones worst, but no intensity was compared with a measurement."}, "notes": ["By symmetry, the optical modes are 14Ag + 15B1g + 10B2g + 9B3g, seen in Raman spectra alone; 9B1u + 14B2u + 13B3u, seen in infrared spectra alone; and 9Au, seen in neither.", "Only a few kinds of bond are examined in naming a mode's motion, so it may also stretch others.", "The lines are at their harmonic, transverse frequencies, and a negative one is imaginary. Stability away from Γ wasn't calculated. Intensities are areas, averaged over directions and for a mole of the formula as it's written. A relative one has the largest as 100, and is null where symmetry forbids the line. Brackets give the direction of the field that is absorbed. Only the main shares of the kinetic energy are given.", "The values leave out spin–orbit coupling.", "The remaining notes are on the crystal's structure and ground state.", "r²SCAN puts Cu's and Ag's filled d levels too high, so such a compound's gap is typically 0.8 to 1.5 eV too narrow, and can close."], "values": {"infrared_active_lines": 36, "strongest_line_cm-1": null, "as_calculated_for_the_unstable_structure": {"strongest_line_cm-1": 588, "its_intensity_km_per_mol": 2156, "total_intensity_km_per_mol": 10094, "highest_polar_longitudinal_frequency_cm-1": 1020, "lines": [{"frequency_cm-1": -27, "symmetry": "B1u (∥ c)", "relative_intensity": 2, "raman_active": false, "kinetic_energy": "Ag 61%, O 26%"}, {"frequency_cm-1": -10, "symmetry": "Au", "relative_intensity": null, "raman_active": false, "kinetic_energy": "Ag 97%"}, {"frequency_cm-1": 17, "symmetry": "Ag", "relative_intensity": null, "raman_active": true, "kinetic_energy": "Ta 45%, Ag 26%, O 15%"}, {"frequency_cm-1": 33, "symmetry": "B2g", "relative_intensity": null, "raman_active": true, "kinetic_energy": "Ta 61%, O 20%, Se 16%"}, {"frequency_cm-1": 35, "symmetry": "B1g", "relative_intensity": null, "raman_active": true, "kinetic_energy": "Ag 73%"}, {"frequency_cm-1": 36, "symmetry": "B2u (∥ b)", "relative_intensity": 0, "raman_active": false, "kinetic_energy": "Ag 75%"}, {"frequency_cm-1": 47, "symmetry": "B3u (∥ a)", "relative_intensity": 0, "raman_active": false, "kinetic_energy": "Ag 57%, Ta 27%"}, {"frequency_cm-1": 50, "symmetry": "Ag", "relative_intensity": null, "raman_active": true, "kinetic_energy": "Ag 65%, Ta 25%"}, {"frequency_cm-1": 52, "symmetry": "B2g", "relative_intensity": null, "raman_active": true, "kinetic_energy": "O 74%, Ag 17%"}, {"frequency_cm-1": 57, "symmetry": "B1g", "relative_intensity": null, "raman_active": true, "kinetic_energy": "Ta 73%"}, {"frequency_cm-1": 63, "symmetry": "B2u (∥ b)", "relative_intensity": 0, "raman_active": false, "kinetic_energy": "Ta 78%"}, {"frequency_cm-1": 66, "symmetry": "B1u (∥ c)", "relative_intensity": 0, "raman_active": false, "kinetic_energy": "O 76%"}, {"frequency_cm-1": 68, "symmetry": "B1g", "relative_intensity": null, "raman_active": true, "kinetic_energy": "Ta 62%, Ag 16%"}, {"frequency_cm-1": 74, "symmetry": "B3g", "relative_intensity": null, "raman_active": true, "kinetic_energy": "Ag 88%"}, {"frequency_cm-1": 79, "symmetry": "B3u (∥ a)", "relative_intensity": 0, "raman_active": false, "kinetic_energy": "Ag 73%, Se 18%"}, {"frequency_cm-1": 84, "symmetry": "B2g", "relative_intensity": null, "raman_active": true, "kinetic_energy": "Ag 76%, O 19%"}, {"frequency_cm-1": 95, "symmetry": "Ag", "relative_intensity": null, "raman_active": true, "kinetic_energy": "Ag 87%"}, {"frequency_cm-1": 96, "symmetry": "B1g", "relative_intensity": null, "raman_active": true, "kinetic_energy": "Ag 79%"}, {"frequency_cm-1": 103, "symmetry": "B2u (∥ b)", "relative_intensity": 0, "raman_active": false, "kinetic_energy": "Ag 54%, Ta 25%"}, {"frequency_cm-1": 107, "symmetry": "Au", "relative_intensity": null, "raman_active": false, "kinetic_energy": "Se 50%, O 44%", "motion": "shifts SeO₃ groups"}, {"frequency_cm-1": 122, "symmetry": "B3u (∥ a)", "relative_intensity": 12, "raman_active": false, "kinetic_energy": "Se 50%, Ta 26%, O 20%", "motion": "shifts SeO₃ groups"}, {"frequency_cm-1": 124, "symmetry": "B2u (∥ b)", "relative_intensity": 0, "raman_active": false, "kinetic_energy": "Se 48%, Ta 23%, O 22%", "motion": "shifts SeO₃ groups"}, {"frequency_cm-1": 125, "symmetry": "Ag", "relative_intensity": null, "raman_active": true, "kinetic_energy": "Se 52%, Ta 23%, O 21%", "motion": "shifts SeO₃ groups"}, {"frequency_cm-1": 126, "symmetry": "B1g", "relative_intensity": null, "raman_active": true, "kinetic_energy": "Se 55%, O 23%, Ta 16%", "motion": "shifts SeO₃ groups"}, {"frequency_cm-1": 127, "symmetry": "B3g", "relative_intensity": null, "raman_active": true, "kinetic_energy": "Se 48%, O 29%", "motion": "shifts SeO₃ groups"}, {"frequency_cm-1": 132, "symmetry": "B1u (∥ c)", "relative_intensity": 10, "raman_active": false, "kinetic_energy": "O 51%, Ta 29%, Se 20%"}, {"frequency_cm-1": 142, "symmetry": "Au", "relative_intensity": null, "raman_active": false, "kinetic_energy": "O 87%", "motion": "turns SeO₃ groups"}, {"frequency_cm-1": 155, "symmetry": "Ag", "relative_intensity": null, "raman_active": true, "kinetic_energy": "Se 63%, O 22%", "motion": "shifts SeO₃ groups"}, {"frequency_cm-1": 155, "symmetry": "B2u (∥ b)", "relative_intensity": 8, "raman_active": false, "kinetic_energy": "Se 46%, Ag 27%, O 18%", "motion": "shifts SeO₃ groups"}, {"frequency_cm-1": 157, "symmetry": "B2g", "relative_intensity": null, "raman_active": true, "kinetic_energy": "O 41%, Se 36%, Ta 20%", "motion": "shifts SeO₃ groups"}, {"frequency_cm-1": 157, "symmetry": "B3g", "relative_intensity": null, "raman_active": true, "kinetic_energy": "O 96%", "motion": "turns SeO₃ groups"}, {"frequency_cm-1": 164, "symmetry": "B1g", "relative_intensity": null, "raman_active": true, "kinetic_energy": "Se 59%, O 21%", "motion": "shifts SeO₃ groups"}, {"frequency_cm-1": 174, "symmetry": "B3u (∥ a)", "relative_intensity": 2, "raman_active": false, "kinetic_energy": "Se 42%, Ag 36%, O 15%"}, {"frequency_cm-1": 176, "symmetry": "B1u (∥ c)", "relative_intensity": 1, "raman_active": false, "kinetic_energy": "O 79%, Se 19%"}, {"frequency_cm-1": 178, "symmetry": "B2g", "relative_intensity": null, "raman_active": true, "kinetic_energy": "O 92%"}, {"frequency_cm-1": 183, "symmetry": "Au", "relative_intensity": null, "raman_active": false, "kinetic_energy": "O 71%, Ta 18%"}, {"frequency_cm-1": 183, "symmetry": "B3g", "relative_intensity": null, "raman_active": true, "kinetic_energy": "O 72%, Ta 18%"}, {"frequency_cm-1": 185, "symmetry": "B1u (∥ c)", "relative_intensity": 51, "raman_active": false, "kinetic_energy": "O 87%"}, {"frequency_cm-1": 185, "symmetry": "B2g", "relative_intensity": null, "raman_active": true, "kinetic_energy": "O 88%"}, {"frequency_cm-1": 195, "symmetry": "Ag", "relative_intensity": null, "raman_active": true, "kinetic_energy": "Ta 60%, O 32%"}, {"frequency_cm-1": 195, "symmetry": "B3u (∥ a)", "relative_intensity": 2, "raman_active": false, "kinetic_energy": "Ta 60%, O 30%"}, {"frequency_cm-1": 246, "symmetry": "Au", "relative_intensity": null, "raman_active": false, "kinetic_energy": "O 61%, Ta 38%"}, {"frequency_cm-1": 248, "symmetry": "B3g", "relative_intensity": null, "raman_active": true, "kinetic_energy": "O 71%, Ta 29%"}, {"frequency_cm-1": 254, "symmetry": "Ag", "relative_intensity": null, "raman_active": true, "kinetic_energy": "O 89%"}, {"frequency_cm-1": 254, "symmetry": "B3u (∥ a)", "relative_intensity": 26, "raman_active": false, "kinetic_energy": "O 89%"}, {"frequency_cm-1": 254, "symmetry": "Au", "relative_intensity": null, "raman_active": false, "kinetic_energy": "O 87%"}, {"frequency_cm-1": 256, "symmetry": "B3g", "relative_intensity": null, "raman_active": true, "kinetic_energy": "O 76%, Ta 24%"}, {"frequency_cm-1": 257, "symmetry": "B2u (∥ b)", "relative_intensity": 5, "raman_active": false, "kinetic_energy": "O 93%"}, {"frequency_cm-1": 265, "symmetry": "B1g", "relative_intensity": null, "raman_active": true, "kinetic_energy": "O 96%"}, {"frequency_cm-1": 290, "symmetry": "B1u (∥ c)", "relative_intensity": 0, "raman_active": false, "kinetic_energy": "O 91%"}, {"frequency_cm-1": 295, "symmetry": "B2g", "relative_intensity": null, "raman_active": true, "kinetic_energy": "O 94%"}, {"frequency_cm-1": 299, "symmetry": "B3u (∥ a)", "relative_intensity": 5, "raman_active": false, "kinetic_energy": "O 92%", "motion": "turns SeO₃ groups"}, {"frequency_cm-1": 299, "symmetry": "B2u (∥ b)", "relative_intensity": 19, "raman_active": false, "kinetic_energy": "O 84%"}, {"frequency_cm-1": 301, "symmetry": "Ag", "relative_intensity": null, "raman_active": true, "kinetic_energy": "O 92%", "motion": "turns SeO₃ groups"}, {"frequency_cm-1": 305, "symmetry": "Au", "relative_intensity": null, "raman_active": false, "kinetic_energy": "O 75%, Ta 19%"}, {"frequency_cm-1": 308, "symmetry": "B3g", "relative_intensity": null, "raman_active": true, "kinetic_energy": "O 79%, Ta 16%"}, {"frequency_cm-1": 331, "symmetry": "B1g", "relative_intensity": null, "raman_active": true, "kinetic_energy": "O 90%"}, {"frequency_cm-1": 350, "symmetry": "B2u (∥ b)", "relative_intensity": 4, "raman_active": false, "kinetic_energy": "O 94%"}, {"frequency_cm-1": 350, "symmetry": "Ag", "relative_intensity": null, "raman_active": true, "kinetic_energy": "O 75%, Ta 21%"}, {"frequency_cm-1": 354, "symmetry": "B3u (∥ a)", "relative_intensity": 0, "raman_active": false, "kinetic_energy": "O 74%, Ta 23%"}, {"frequency_cm-1": 366, "symmetry": "B1g", "relative_intensity": null, "raman_active": true, "kinetic_energy": "O 89%"}, {"frequency_cm-1": 374, "symmetry": "Ag", "relative_intensity": null, "raman_active": true, "kinetic_energy": "O 88%", "motion": "bends SeO₃ groups"}, {"frequency_cm-1": 378, "symmetry": "B3u (∥ a)", "relative_intensity": 9, "raman_active": false, "kinetic_energy": "O 89%", "motion": "bends SeO₃ groups"}, {"frequency_cm-1": 387, "symmetry": "B2u (∥ b)", "relative_intensity": 1, "raman_active": false, "kinetic_energy": "O 88%"}, {"frequency_cm-1": 393, "symmetry": "B1g", "relative_intensity": null, "raman_active": true, "kinetic_energy": "O 90%"}, {"frequency_cm-1": 433, "symmetry": "Au", "relative_intensity": null, "raman_active": false, "kinetic_energy": "O 89%", "motion": "bends SeO₃ groups"}, {"frequency_cm-1": 433, "symmetry": "B1u (∥ c)", "relative_intensity": 0, "raman_active": false, "kinetic_energy": "O 89%", "motion": "bends SeO₃ groups"}, {"frequency_cm-1": 437, "symmetry": "B3g", "relative_intensity": null, "raman_active": true, "kinetic_energy": "O 89%", "motion": "bends SeO₃ groups"}, {"frequency_cm-1": 437, "symmetry": "B2g", "relative_intensity": null, "raman_active": true, "kinetic_energy": "O 89%", "motion": "bends SeO₃ groups"}, {"frequency_cm-1": 485, "symmetry": "B2u (∥ b)", "relative_intensity": 13, "raman_active": false, "kinetic_energy": "O 82%, Se 17%", "motion": "bends SeO₃ groups"}, {"frequency_cm-1": 509, "symmetry": "B1g", "relative_intensity": null, "raman_active": true, "kinetic_energy": "O 83%", "motion": "bends SeO₃ groups"}, {"frequency_cm-1": 511, "symmetry": "Ag", "relative_intensity": null, "raman_active": true, "kinetic_energy": "O 82%", "motion": "bends SeO₃ groups"}, {"frequency_cm-1": 514, "symmetry": "B3u (∥ a)", "relative_intensity": 41, "raman_active": false, "kinetic_energy": "O 82%", "motion": "bends SeO₃ groups"}, {"frequency_cm-1": 560, "symmetry": "B2u (∥ b)", "relative_intensity": 1, "raman_active": false, "kinetic_energy": "O 98%", "motion": "stretches Ta–O"}, {"frequency_cm-1": 562, "symmetry": "B1g", "relative_intensity": null, "raman_active": true, "kinetic_energy": "O 97%", "motion": "stretches Ta–O"}, {"frequency_cm-1": 569, "symmetry": "B3u (∥ a)", "relative_intensity": 70, "raman_active": false, "kinetic_energy": "O 98%", "motion": "stretches Ta–O"}, {"frequency_cm-1": 569, "symmetry": "Ag", "relative_intensity": null, "raman_active": true, "kinetic_energy": "O 98%", "motion": "stretches Ta–O"}, {"frequency_cm-1": 588, "symmetry": "B2g", "relative_intensity": null, "raman_active": true, "kinetic_energy": "O 87%", "motion": "stretches Se–O antisymmetrically"}, {"frequency_cm-1": 588, "symmetry": "B1u (∥ c)", "relative_intensity": 100, "raman_active": false, "kinetic_energy": "O 87%", "motion": "stretches Se–O antisymmetrically"}, {"frequency_cm-1": 613, "symmetry": "B3g", "relative_intensity": null, "raman_active": true, "kinetic_energy": "O 84%, Se 15%", "motion": "stretches Se–O antisymmetrically"}, {"frequency_cm-1": 613, "symmetry": "Au", "relative_intensity": null, "raman_active": false, "kinetic_energy": "O 84%, Se 15%", "motion": "stretches Se–O antisymmetrically"}, {"frequency_cm-1": 672, "symmetry": "B2g", "relative_intensity": null, "raman_active": true, "kinetic_energy": "O 96%", "motion": "stretches Ta–O"}, {"frequency_cm-1": 673, "symmetry": "B1u (∥ c)", "relative_intensity": 13, "raman_active": false, "kinetic_energy": "O 96%", "motion": "stretches Ta–O"}, {"frequency_cm-1": 684, "symmetry": "B2u (∥ b)", "relative_intensity": 40, "raman_active": false, "kinetic_energy": "O 88%", "motion": "stretches Se–O antisymmetrically"}, {"frequency_cm-1": 747, "symmetry": "B1g", "relative_intensity": null, "raman_active": true, "kinetic_energy": "O 90%", "motion": "stretches Se–O"}, {"frequency_cm-1": 750, "symmetry": "Ag", "relative_intensity": null, "raman_active": true, "kinetic_energy": "O 90%", "motion": "stretches Se–O"}, {"frequency_cm-1": 756, "symmetry": "B3u (∥ a)", "relative_intensity": 4, "raman_active": false, "kinetic_energy": "O 91%", "motion": "stretches Se–O"}, {"frequency_cm-1": 828, "symmetry": "B2u (∥ b)", "relative_intensity": 3, "raman_active": false, "kinetic_energy": "O 89%", "motion": "stretches Se–O"}, {"frequency_cm-1": 835, "symmetry": "B1g", "relative_intensity": null, "raman_active": true, "kinetic_energy": "O 87%", "motion": "stretches Se–O"}, {"frequency_cm-1": 835, "symmetry": "Ag", "relative_intensity": null, "raman_active": true, "kinetic_energy": "O 87%", "motion": "stretches Se–O"}, {"frequency_cm-1": 837, "symmetry": "B3u (∥ a)", "relative_intensity": 0, "raman_active": false, "kinetic_energy": "O 86%", "motion": "stretches Se–O"}, {"frequency_cm-1": 981, "symmetry": "B2u (∥ b)", "relative_intensity": 23, "raman_active": false, "kinetic_energy": "O 98%", "motion": "stretches Ta–O"}, {"frequency_cm-1": 1020, "symmetry": "B1g", "relative_intensity": null, "raman_active": true, "kinetic_energy": "O 97%", "motion": "stretches Ta–O"}]}}, "structure": {"cell": {"a": 3.862, "b": 21.504, "c": 5.514}, "sites": [["Ag", "4d", 0.0365, 0.0247, 0.25], ["Ta", "4d", 0.0854, 0.1891, 0.25], ["Se", "4d", 0.3907, 0.3883, 0.25], ["O", "4c", 0.1088, 0.25, 0], ["O", "4d", 0.4546, 0.4651, 0.25], ["O", "4d", 0.3981, 0.6776, 0.25], ["O", "8e", 0.0983, 0.1165, 0.5103]], "relaxed_in": "r²SCAN", "starting_structure": "a guess, made by putting other elements into another crystal's structure, and relaxing or resizing it with learned potentials"}, "ground_state": {"method": "r²SCAN", "program": "dft", "energy_above_hull_meV_per_atom": 0, "magnetic_order": "none"}, "notes_on_the_results": {"notes": ["No line or strength counts as a value, since the structure is unstable.", "The Born charges, as means over directions and each element's atoms, are 1.32 for Ag, 7.92 for Ta, 2.86 for Se and −2.42 for O. A line's dipole needn't follow from the mean Born charges, since their principal values run from 1.61 to 3.70 for Se and from −6.66 to −0.89 for O.", "An imaginary frequency means that in r²SCAN the crystal would distort along that vibration. Moving the atoms along the vibration at 27i cm⁻¹ would lower the space group to Pca2_1."]}, "run_times": {"this_property": ["r²SCAN DFPT Γ-point phonons, permittivity and Born charges with their ground state (32 atoms, 32 k-points, further k-points of its own for the field's response): 3.6 min on 16 vCPUs (Intel Xeon)."]}}